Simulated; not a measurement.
{"formula": "MoNi2Pt", "space_group": "Pnma", "property": "plasma frequency and Fermi velocity", "method": {"name": "r²SCAN", "program": "The DFT code and BoltzTraP2 26.3.1", "known_error": "In our tests on 28 metals, its plasma frequencies missed the measured ones by 13% in the median and were mostly too high, most of all in the magnets Fe and FeSn, at 1.7 and 2.6 times the measured."}, "notes": ["BoltzTraP2 interpolated the bands from 448 irreducible k-points. The sums over the Fermi surface are at 300 K, without spin–orbit coupling. The plasma frequency is Drude's, unscreened. All electrons are taken to have one mean free path λ, which isn't calculated. Correlations that make electrons heavier are left out."], "values": {"plasma_frequency_eV": 3.49, "rms_fermi_velocity_1e5_m_per_s": 2.83, "resistivity_times_mean_free_path_1e-16_ohm_m2": 13.0, "lowest_plasma_frequency_eV": 2.12, "highest_plasma_frequency_eV": 5.03, "resistivity_times_mean_free_path_along_best_axis_1e-16_ohm_m2": 6.37, "resistivity_times_mean_free_path_along_worst_axis_1e-16_ohm_m2": 34.3}, "structure": {"cell": {"a": 9.259, "b": 4.304, "c": 5.149}, "sites": [["Mo", "4c", 0.0743, 0.25, 0.2344], ["Ni", "4c", 0.0782, 0.25, 0.7539], ["Ni", "4c", 0.3343, 0.25, 0.4978], ["Pt", "4c", 0.3299, 0.25, 0.9961]], "relaxed_in": "r²SCAN", "starting_structure": "a guess, made by putting other elements into another crystal's structure, and relaxing or resizing it with learned potentials"}, "ground_state": {"method": "r²SCAN", "program": "dft", "energy_above_hull_meV_per_atom": 0, "magnetic_order": "none"}, "notes_on_the_results": {"notes": ["The plasma frequency is 5.03 eV along c, 2.60 along b and 2.12 along a, with a root mean square of 3.49. On their own k-mesh, these sums have 0.75 states per eV and atom at the Fermi level.", "The resistivity times λ is 6.37 × 10⁻¹⁶ Ω m² along c, 22.0 along b and 34.3 along a, with a harmonic mean of 13.0."]}, "run_times": {"this_property": ["r²SCAN single point with band energies, 5 runs (16 atoms, 252 k-points): from 18 s (bands at 75 k-points) to 36 s (bands at 320 k-points) on 16 vCPUs (AMD EPYC), summing to 2.3 min.", "BoltzTraP2, band interpolation and Boltzmann transport, 3 runs (16 atoms): from 4 s (10 bands, 75 irreducible k-points) to 5 s (11 bands, 448 irreducible k-points) on 4 vCPUs (Intel Xeon), summing to 13 s.", "Together these used 37 vCPU-minutes."]}}